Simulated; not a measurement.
{"formula": "BaPt2Sb2", "space_group": "C2/m", "property": "plasma frequency and Fermi velocity", "method": {"name": "r²SCAN+rVV10", "program": "The DFT code and BoltzTraP2 26.3.1", "known_error": "In our tests on 28 metals, its plasma frequencies missed the measured ones by 13% in the median and were mostly too high, most of all in the magnets Fe and FeSn, at 1.7 and 2.6 times the measured."}, "notes": ["BoltzTraP2 interpolated the bands from 1272 irreducible k-points. The sums over the Fermi surface are at 300 K, without spin–orbit coupling. The plasma frequency is Drude's, unscreened. All electrons are taken to have one mean free path λ, which isn't calculated. Correlations that make electrons heavier are left out.", "The remaining notes are on the crystal's structure and ground state.", "A crystal with this formula and space group has been made, but this one began from another, predicted structure, and needn't have the same arrangement of atoms."], "values": {"plasma_frequency_eV": 3.78, "rms_fermi_velocity_1e5_m_per_s": 5.27, "resistivity_times_mean_free_path_1e-16_ohm_m2": 19.4, "lowest_plasma_frequency_eV": 3.05, "highest_plasma_frequency_eV": 4.32, "resistivity_times_mean_free_path_along_best_axis_1e-16_ohm_m2": 16.6, "resistivity_times_mean_free_path_along_worst_axis_1e-16_ohm_m2": 25.6}, "structure": {"cell": {"a": 11.905, "b": 4.629, "c": 4.982, "beta": 113.82}, "sites": [["Ba", "2a", 0, 0, 0], ["Pt", "4i", 0.243, 0, 0.824], ["Sb", "4i", 0.3487, 0, 0.4275]], "relaxed_in": "r²SCAN+rVV10", "starting_structure": "a guess, made by putting other elements into another crystal's structure, and relaxing or resizing it with learned potentials"}, "ground_state": {"method": "r²SCAN+rVV10", "program": "dft", "energy_above_hull_meV_per_atom": 41, "magnetic_order": "none"}, "notes_on_the_results": {"notes": ["The plasma frequency is 4.32 eV along b, 3.88 at 14° from c and 3.05 at 14° from the normal to the bc plane, with a root mean square of 3.78. On their own k-mesh, these sums have 0.50 states per eV and atom at the Fermi level.", "The resistivity times λ is 16.6 × 10⁻¹⁶ Ω m² along b, 18.0 at 8° from c and 25.6 at 8° from the normal to the bc plane, with a harmonic mean of 19.4.", "The remaining notes are on the crystal's structure and ground state.", "The crystal lies 41 meV per atom above another structure of this formula, one from our own calculations in space group C2/m too but with its atoms arranged differently."]}, "run_times": {"this_property": ["r²SCAN+rVV10 single point with band energies, 5 runs (5 atoms, 384 k-points): from 5 s (bands at 172 k-points) to 26 s (bands at 440 k-points) on 16 vCPUs, summing to 63 s.", "BoltzTraP2, band interpolation and Boltzmann transport, 3 runs (5 atoms, 4 bands): from 5 s (172 irreducible k-points) to 10 s (1,272 irreducible k-points) on 4 vCPUs (Intel Xeon), summing to 21 s.", "Together these used 18 vCPU-minutes."]}}